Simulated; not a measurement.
{"series": "Reactions of Mo((CH3)3CN)2Cl2 in the gas: abstraction at C–H", "what_changes": "the other molecule", "about": "These values are gathered from the members' own records, and the series may have further members that aren't given here. A pair of members is compared in the methods that have both. The methods disagree on it if two put it in opposite orders, each by more than any stated margin, and it's otherwise too close to tell if one is within that margin. Signs are counted likewise. A percentage is null where the mean size is within the margin. Agreement between methods doesn't show that they're right.", "quantities": [{"quantity": "the reaction's enthalpy at 298 K, in kJ/mol", "methods_and_checks": ["Single points in def2-TZVPD in PySCF, on ωB97X-D3(BJ) structures (or in a few cases ωB97X-V's) that the learned potential OrbMol-v2 proposed, with harmonic thermal terms. Each is one reaction of free molecules in the gas, which was listed by rule, and the pair may react faster in another way. Against measurements on small molecules, ωB97M-V missed three of our five marks. Its reaction enthalpies are off by 7 kJ/mol on average (8%) in 27 cases with no transition metal, which passed, and by 20 (24%) in 14 with one, which missed. Its 16 rates of abstraction are off threefold on average, which passed. Its 12 other rates are off twentyfold, and their changes between like cases by 106%, which missed. The worst are its only two of transition metals: Ti(NMe2)4 with NH3 is ten million times too slow, for no known reason, and Fe(CO)4 with H2, which changes spin, 20,000 times too fast. Its 20 activation energies are off by 7 kJ/mol (42%), which missed. In that order CCSD(T), which lacks that Ti case, is off by 6%, 16%, elevenfold, eightfold and 21%. Four more cases have no calculated rate. Nearly all the rates are of silanes and germanes, and none is of Mo, W, Ru, Rh or Ir, nor of an exchange between centres, a silylation, an addition to an oxo or a transfer of O."], "members": [{"member": "Mo((CH3)3CN)2Cl2 + CH3 → Mo(CH3C(CH2)(CH3)N)((CH3)3CN)Cl2 + CH4", "note": "Its own record has doubts.", "ωB97M-V": -10.1, "PW6B95-D3(BJ)": -13.9, "PBE0-D3(BJ)": -12.2, "r²SCAN-D4": -12.5}, {"member": "Mo((CH3)3CN)2Cl2 + H → Mo(CH3C(CH2)(CH3)N)((CH3)3CN)Cl2 + H2", "note": "Its own record has doubts.", "ωB97M-V": -2.5, "PW6B95-D3(BJ)": -5.7, "PBE0-D3(BJ)": -1.1, "r²SCAN-D4": -21.3}, {"member": "Mo((CH3)3CN)2Cl2 + OH → Mo(CH3C(CH2)(CH3)N)((CH3)3CN)Cl2 + H2O", "note": "Its own record has doubts.", "ωB97M-V": -61.0, "PW6B95-D3(BJ)": -61.1, "PBE0-D3(BJ)": -64.0, "r²SCAN-D4": -70.9}], "agreement": {"margin": 4.0, "all methods": {"on_each_member's_sign": {"agree": 2, "disagree": 0, "too_close_to_tell": 1}, "on_each_pair's_order": {"agree": 2, "disagree": 1}}, "PW6B95-D3(BJ) against ωB97M-V": {"on_each_member's_sign": {"agree": 2, "disagree": 0, "too_close_to_tell": 1}, "on_each_pair's_order": {"agree": 3, "disagree": 0}, "mean_difference": -2.37, "mean_absolute_difference_as_percent_of_the_mean_size": 9.6, "mean_absolute_difference_in_changes_between_members_as_percent_of_their_mean_size": 6.3}, "PBE0-D3(BJ) against ωB97M-V": {"on_each_member's_sign": {"agree": 2, "disagree": 0, "too_close_to_tell": 1}, "on_each_pair's_order": {"agree": 3, "disagree": 0}, "mean_difference": -1.23, "mean_absolute_difference_as_percent_of_the_mean_size": 8.8, "mean_absolute_difference_in_changes_between_members_as_percent_of_their_mean_size": 7.5}, "r²SCAN-D4 against ωB97M-V": {"on_each_member's_sign": {"agree": 2, "disagree": 0, "too_close_to_tell": 1}, "on_each_pair's_order": {"agree": 2, "disagree": 1}, "mean_difference": -10.4, "mean_absolute_difference_as_percent_of_the_mean_size": 42.3, "mean_absolute_difference_in_changes_between_members_as_percent_of_their_mean_size": 28.0}}}, {"quantity": "the enthalpy of the fastest path's highest saddle over the free reactants at 298 K, in kJ/mol", "methods_and_checks": ["Single points in def2-TZVPD in PySCF, on ωB97X-D3(BJ) structures (or in a few cases ωB97X-V's) that the learned potential OrbMol-v2 proposed, with harmonic thermal terms. Each is one reaction of free molecules in the gas, which was listed by rule, and the pair may react faster in another way. Against measurements on small molecules, ωB97M-V missed three of our five marks. Its reaction enthalpies are off by 7 kJ/mol on average (8%) in 27 cases with no transition metal, which passed, and by 20 (24%) in 14 with one, which missed. Its 16 rates of abstraction are off threefold on average, which passed. Its 12 other rates are off twentyfold, and their changes between like cases by 106%, which missed. The worst are its only two of transition metals: Ti(NMe2)4 with NH3 is ten million times too slow, for no known reason, and Fe(CO)4 with H2, which changes spin, 20,000 times too fast. Its 20 activation energies are off by 7 kJ/mol (42%), which missed. In that order CCSD(T), which lacks that Ti case, is off by 6%, 16%, elevenfold, eightfold and 21%. Four more cases have no calculated rate. Nearly all the rates are of silanes and germanes, and none is of Mo, W, Ru, Rh or Ir, nor of an exchange between centres, a silylation, an addition to an oxo or a transfer of O."], "members": [{"member": "Mo((CH3)3CN)2Cl2 + CH3 → Mo(CH3C(CH2)(CH3)N)((CH3)3CN)Cl2 + CH4", "note": "Its own record has doubts.", "ωB97M-V": 50.4, "PW6B95-D3(BJ)": 41.1, "PBE0-D3(BJ)": 36.2, "r²SCAN-D4": 37.1}, {"member": "Mo((CH3)3CN)2Cl2 + H → Mo(CH3C(CH2)(CH3)N)((CH3)3CN)Cl2 + H2", "note": "Its own record has doubts.", "ωB97M-V": 42.0, "PW6B95-D3(BJ)": 32.6, "PBE0-D3(BJ)": 29.0, "r²SCAN-D4": 11.3}, {"member": "Mo((CH3)3CN)2Cl2 + OH → Mo(CH3C(CH2)(CH3)N)((CH3)3CN)Cl2 + H2O", "note": "Its own record has doubts.", "ωB97M-V": -8.6, "PW6B95-D3(BJ)": -18.2, "PBE0-D3(BJ)": -22.6, "r²SCAN-D4": -34.9}], "agreement": {"margin": 4.0, "all methods": {"on_each_member's_sign": {"agree": 3, "disagree": 0}, "on_each_pair's_order": {"agree": 3, "disagree": 0}}, "PW6B95-D3(BJ) against ωB97M-V": {"on_each_member's_sign": {"agree": 3, "disagree": 0}, "on_each_pair's_order": {"agree": 3, "disagree": 0}, "mean_difference": -9.43, "mean_absolute_difference_as_percent_of_the_mean_size": 28.0, "mean_absolute_difference_in_changes_between_members_as_percent_of_their_mean_size": 0.5}, "PBE0-D3(BJ) against ωB97M-V": {"on_each_member's_sign": {"agree": 3, "disagree": 0}, "on_each_pair's_order": {"agree": 3, "disagree": 0}, "mean_difference": -13.7, "mean_absolute_difference_as_percent_of_the_mean_size": 40.8, "mean_absolute_difference_in_changes_between_members_as_percent_of_their_mean_size": 2.0}, "r²SCAN-D4 against ωB97M-V": {"on_each_member's_sign": {"agree": 3, "disagree": 0}, "on_each_pair's_order": {"agree": 3, "disagree": 0}, "mean_difference": -23.4, "mean_absolute_difference_as_percent_of_the_mean_size": 69.6, "mean_absolute_difference_in_changes_between_members_as_percent_of_their_mean_size": 29.5}}}]}